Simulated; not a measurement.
{"series": "Adsorption of compounds of Ta on W(110), with half a layer of O in threefold hollows (2×1)", "what_changes": "the ligands", "about": "These values are gathered from the members' own records, and the series may have further members that aren't given here. A pair of members is compared in the methods that have both. The methods disagree on it if two put it in opposite orders, each by more than any stated margin, and it's otherwise too close to tell if one is within that margin. Signs are counted likewise. A percentage is null where the mean size is within the margin. Agreement between methods doesn't show that they're right.", "quantities": [{"quantity": "adsorption energy, in eV", "methods_and_checks": ["Plane-wave PAW DFT, with one adsorbate in a periodic slab's cell. A learned potential proposed the poses, r²SCAN+rVV10 relaxed the best, and the other functionals took its lowest structure, which they relaxed again on metals and left as it was elsewhere, so another form may be lower in them. Each value is for the lowest structure found in which the adsorbate stays whole, counted from the clean slab and the free adsorbate, and is negative for binding. A member that reacted in every start, or in effect in its lowest structure, is missing. Reactions weren't searched for and no barrier was calculated, so a member with no remark on a lower product may be only metastable too. Members can also differ in their cell, as each one's coverage shows, and unlike surfaces in their slab's thickness and in how fully they're ended."], "members": [{"member": "TaCl5", "note": "0.9 per nm²; Ta bonded to the surface's O at 2.00 Å; the search also met a lower product of a reaction, at -3.07 eV in r²SCAN+rVV10; its class is unchecked against measurements", "r²SCAN+rVV10": -1.74, "rev-vdW-DF2": -1.42}, {"member": "Ta(NMe2)5", "note": "0.9 per nm²; H bonded to the surface's W at 2.21 Å; its class is unchecked against measurements", "r²SCAN+rVV10": -1.38, "rev-vdW-DF2": -1.12, "vdW-DF2": -0.98}, {"member": "Ta(NtBu)(NEt2)3", "note": "0.6 per nm²; Ta bonded to the surface's O at 2.34 Å; its class is unchecked against measurements", "r²SCAN+rVV10": -1.8, "rev-vdW-DF2": -1.27, "vdW-DF2": -0.52}], "agreement": {"margin": 0.05, "all methods": {"on_each_member's_sign": {"agree": 3, "disagree": 0}, "on_each_pair's_order": {"agree": 1, "disagree": 2}}, "rev-vdW-DF2 against r²SCAN+rVV10": {"on_each_member's_sign": {"agree": 3, "disagree": 0}, "on_each_pair's_order": {"agree": 2, "disagree": 1}, "mean_difference": 0.37, "mean_absolute_difference_as_percent_of_the_mean_size": 22.6, "mean_absolute_difference_in_changes_between_members_as_percent_of_their_mean_size": 64.3}, "vdW-DF2 against r²SCAN+rVV10": {"on_each_member's_sign": {"agree": 2, "disagree": 0}, "on_each_pair's_order": {"agree": 0, "disagree": 1}, "mean_difference": 0.84, "mean_absolute_difference_as_percent_of_the_mean_size": 52.8, "mean_absolute_difference_in_changes_between_members_as_percent_of_their_mean_size": 209.5}}}]}